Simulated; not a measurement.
{"series": "Local modes of C_O–Hf_Al in α-Al₂O₃, by charge", "what_changes": "the charge", "about": "These values are gathered from the members' own records, and the series may have further members that aren't given here. A pair of members is compared in the methods that have both. The methods disagree on it if two put it in opposite orders, each by more than any stated margin, and it's otherwise too close to tell if one is within that margin. Signs are counted likewise. A percentage is null where the mean size is within the margin. Agreement between methods doesn't show that they're right.", "quantities": [{"quantity": "the harmonic wavenumber of the highest local vibrational mode of the defect's light atoms and their neighbours, in cm⁻¹", "methods_and_checks": ["Plane-wave PAW DFT in VASP, by finite displacements, in cells of 64 to 224 sites. Each method relaxes the defect itself, on one fixed lattice. A mode counts as local only outside the host's phonon bands, so a defect with none may still vibrate faster than one whose mode lies in a gap between them. Another method's value is for the mode that is highest in r²SCAN, though it may not be that method's own highest. It's r²SCAN's value times their ratio, which may be from a smaller cell or fewer k-points. A small v is a vacancy. For modes of heavier atoms, r²SCAN passed a check against 45 measured lines in semiconductors, with none in an oxide. It found no mode for one. Its harmonic values of the rest were 2.0% off on average and 9% at worst, and its changes between defects in one host were 8% off, with the right sign in 269 of the 270 that were over 3%. HSE06 was about 2% off, and PBEsol and RPBE 3 to 4% too low."], "members": [{"member": "-1", "note": "In r²SCAN it lies 21% above the host's phonon bands. The light atom with the largest share is C (85%), which is nearest to Al at 1.85 Å and Al at 1.87 Å.", "r²SCAN": 1061.0, "HSE06": 1061.0, "PBEsol": 1040.0, "RPBE": 1051.0}, {"member": "0", "note": "In r²SCAN it lies 8% above the host's phonon bands. The light atom with the largest share is C (76%), which is nearest to Al at 1.91 Å and Al at 1.93 Å.", "r²SCAN": 951.0, "HSE06": 949.0, "PBEsol": 934.0, "RPBE": 948.0}, {"member": "+1", "note": "In r²SCAN it lies 5% above the host's phonon bands, but so near them that the longest longitudinal optical waves, which the cell lacks, may reach it. The light atom with the largest share is C (64%), which is nearest to O at 1.75 Å and Al at 1.95 Å.", "r²SCAN": 917.0, "HSE06": 920.0, "PBEsol": 909.0, "RPBE": 916.0}], "agreement": {"margin": 10.0, "all methods": {"on_each_member's_sign": {"agree": 3, "disagree": 0}, "on_each_pair's_order": {"agree": 3, "disagree": 0}}, "HSE06 against r²SCAN": {"on_each_member's_sign": {"agree": 3, "disagree": 0}, "on_each_pair's_order": {"agree": 3, "disagree": 0}, "mean_difference": 0.333, "mean_absolute_difference_as_percent_of_the_mean_size": 0.2, "mean_absolute_difference_in_changes_between_members_as_percent_of_their_mean_size": 3.5}, "PBEsol against r²SCAN": {"on_each_member's_sign": {"agree": 3, "disagree": 0}, "on_each_pair's_order": {"agree": 3, "disagree": 0}, "mean_difference": -15.3, "mean_absolute_difference_as_percent_of_the_mean_size": 1.6, "mean_absolute_difference_in_changes_between_members_as_percent_of_their_mean_size": 9.0}, "RPBE against r²SCAN": {"on_each_member's_sign": {"agree": 3, "disagree": 0}, "on_each_pair's_order": {"agree": 3, "disagree": 0}, "mean_difference": -4.67, "mean_absolute_difference_as_percent_of_the_mean_size": 0.5, "mean_absolute_difference_in_changes_between_members_as_percent_of_their_mean_size": 6.2}}}]}